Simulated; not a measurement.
{"series": "Pairs of La on a site of Hf with a defect on a site of Hf in zircon-type HfSiO4, at the charge -1", "what_changes": "the partner", "about": "These values are gathered from the members' own records, and the series may have further members that aren't given here. A pair of members is compared in the methods that have both. The methods disagree on it if two put it in opposite orders, each by more than any stated margin, and it's otherwise too close to tell if one is within that margin. Signs are counted likewise. A percentage is null where the mean size is within the margin. Agreement between methods doesn't show that they're right.", "quantities": [{"quantity": "the relaxation volume with the Fermi level tied to the valence band's edge, in Å³", "methods_and_checks": ["Plane-wave PAW DFT, from supercells' stresses, with each method on its own lattice. Against measurements, and as a share of their mean size, HSE06 missed the volumes of 12 dopants in Si, Ge, GaAs and diamond by 20% on average, the pressure shifts of 16 levels in Si, Ge, GaAs and InP by 19%, and the traceless dipoles of 6 defects in Si and diamond by 26%, with every clear sign right. Most of those levels' shifts are largely the band's own. No other host was checked, and so no oxide or nitride."], "members": [{"member": "Si on a site of Hf", "HSE06": 9.0, "DD-r²SCAN": 8.5, "r²SCAN": 8.8}, {"member": "Ti on a site of Hf", "HSE06": 11.4, "DD-r²SCAN": 11.4, "r²SCAN": 12.1, "HSEsol": 10.9}, {"member": "Y on a site of Hf", "HSE06": 26.6, "DD-r²SCAN": 26.5, "HSEsol": 25.3}], "agreement": {"margin": 0.7, "all methods": {"on_each_member's_sign": {"agree": 3, "disagree": 0}, "on_each_pair's_order": {"agree": 3, "disagree": 0}}, "DD-r²SCAN against HSE06": {"on_each_member's_sign": {"agree": 3, "disagree": 0}, "on_each_pair's_order": {"agree": 3, "disagree": 0}, "mean_difference": -0.2, "mean_absolute_difference_as_percent_of_the_mean_size": 1.3, "mean_absolute_difference_in_changes_between_members_as_percent_of_their_mean_size": 2.8}, "r²SCAN against HSE06": {"on_each_member's_sign": {"agree": 2, "disagree": 0}, "on_each_pair's_order": {"agree": 1, "disagree": 0}, "mean_difference": 0.25, "mean_absolute_difference_as_percent_of_the_mean_size": 4.4, "mean_absolute_difference_in_changes_between_members_as_percent_of_their_mean_size": 37.5}, "HSEsol against HSE06": {"on_each_member's_sign": {"agree": 2, "disagree": 0}, "on_each_pair's_order": {"agree": 1, "disagree": 0}, "mean_difference": -0.9, "mean_absolute_difference_as_percent_of_the_mean_size": 4.7, "mean_absolute_difference_in_changes_between_members_as_percent_of_their_mean_size": 5.3}}}]}